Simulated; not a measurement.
{"formula": "CaNi4Si6", "space_group": "I-42m", "property": "Bader charges", "method": {"name": "r²SCAN, with Bader's analysis of the density", "program": "our DFT code", "known_error": "In our tests on over 100 crystals, our DFT code's and VASP's mean charges of an element differed by 0.01 e in the median, and by about 0.3 e at most, in perchlorates, where our DFT code's match a calculation with all the electrons."}, "notes": ["Sites are numbered by element in the order of the structure's list, and are given only where an element's atoms differ by 0.05 e or more.", "A Bader charge is not an oxidation state: in a salt it's usually smaller, and in an alloy it also counts how the atoms share the space.", "Our own script averages the atoms' charges, and gives any maximum of the density on a bond between two like atoms of a non-metal or metalloid to those atoms.", "Electrons between the atoms, as in an electride, count as an atom's unless the density has a maximum there."], "structure": {"cell": {"a": 6.058, "c": 8.41}, "sites": [["Ca", "2a", 0, 0, 0], ["Ni", "8i", 0.1624, 0.1624, 0.3988], ["Si", "4c", 0, 0.5, 0], ["Si", "8i", 0.1994, 0.1994, 0.6793]], "relaxed_in": "r²SCAN", "starting_structure": "a guess, made by putting other elements into a known structure and scaling its cell"}, "values": {"mean_charges_e": {"Ca": 1.33, "Ni": -0.62, "Si": 0.19}, "charges_of_unlike_sites_e": {"Si1": -0.05, "Si2": 0.31}, "mean_basin_volumes_Å3": {"Ca": 12.0, "Ni": 13.0, "Si": 15.0}}, "ground_state": {"method": "r²SCAN", "program": "our DFT code", "energy_above_hull_meV_per_atom": 143, "magnetic_order": "none"}, "run_times": {"this_property": ["Our DFT code, r²SCAN single point with Bader charges (11 atoms, 8×8×8 k-mesh): 29 s on 4 vCPUs (AMD EPYC)."]}}